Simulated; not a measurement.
{"material": "Fd-3m ZrW₂(110) on Pm-3m RbHgF₃(110)", "family": "metals on semiconductors and insulators", "design": {"substrate": "RbHgF3", "film": "ZrW2", "fit": 1}, "method": "One abrupt interface between two stoichiometric slabs in vacuum, at 0 K, with the film strained to the substrate. Indices are on the axes of each space group's standard setting. Each crystal was relaxed beforehand in r²SCAN+rVV10 in VASP. The learned potential PET-MAD ranked its faces and endings, and with D3 chose the arrangement, and but for magnetic metals and some other magnets set the film's thinning and inner displacements and each slab's far face, which DFT holds as they are. r²SCAN+rVV10 in our DFT code (PAW, 480 eV, dipole correction) relaxed up to 6 Å on each side of the interface, and the same atoms of each slab alone, for up to three pairs of endings. The values are those of the pair with the highest work of separation less the cost of its two cuts, which is the potential's less what the bare slabs gain in DFT. Band edges are those of the unstrained bulk crystals in HSE06, plus any spin–orbit shift from r²SCAN in VASP, lined up by the atoms' potentials in each slab's middle, and followed to the interface along any field there.", "check_against_measurements": {"summary": "The barriers were compared with published measurements on 249 pairs, whatever face was measured and with a pair's two barriers related by its measured gap, and were 0.45 eV off for electrons and 0.53 for holes (root mean square), with the largest misses on wide gaps. Their differences between two substrates under one metal beat predicting none, though for electrons only narrowly without the gaps of over 5 eV, but those between two metals on one substrate didn't: they were 0.44 eV off against 0.38, though 70% of those measured at 0.2 eV or more had the right sign. The works were compared with those of 62 pairs, mostly from liquid drops on ceramics or glass and then raised by 28% (the median by which the solid metals' calculated surface energies exceed their liquids' measured surface tensions), and were 0.76 J/m² too high on average, most of all on nitrides, SiC and diamond, and their differences were worse than predicting none (1.04 against 0.54 J/m²). The dipole is unchecked. Where two metals' barriers were calculated to differ by 0.65 eV or more, the measured difference was typically a third of that, so a ranking of metals is the calculation's, and may not hold in real contacts. The 25 electron barriers that were calculated at 0.6 eV or less, with 1.5 eV or more for holes, were 0.5 eV too low on average. About a fifth of the library was added after this comparison: most of its magnets, ordered alloys and semimetals, every crystal of over 24 atoms, and those with Pr, Nd or a noble gas. Eleven electron barriers with those metals, seven of them Cr's, were then 0.77 eV off, or 0.43 without Cr on BN, which was 2.2 eV too low. Three more were stopped unfinished.", "properties": {"electron barrier": {"bar": "missed, with an error in a change of substrate of 0.63 eV, against a bar of 0.40 and 1.31 for predicting no change", "least_change_taken_as_resolved": "0.65 eV"}, "hole barrier": {"bar": "missed, with an error in a change of substrate of 0.80 eV, against a bar of 0.40 and 1.71 for predicting no change", "least_change_taken_as_resolved": "0.8 eV"}}, "failed": {"a barrier's change between two metals on one substrate": "an error of 0.44 eV, against a bar of 0.40 and 0.38 for predicting no change", "work of separation": "an error in a change of 1.04 J/m², against a bar of 0.45 and 0.54 for predicting no change"}}, "known_limit": "Against measurements of liquid metals on crystals with a gap, this method's works of separation did worse than predicting no change. They are those of ideal, clean faces, and can be many times the measured ones, above all on diamond, SiC and nitrides.", "warnings": ["Nothing tests how far the two crystals would react in time, or whether this interface could be grown. Other faces, endings or oxygen contents can give very different values."], "caution": "Some of these results are doubtful; see the notes after them.", "substrate": {"formula": "RbHgF3", "space_group": "Pm-3m", "lattice_lengths_A": [4.53, 4.53, 4.53], "face": "(110)", "cells_in_the_ending": 1, "outer_planes_before_relaxing": "F, RbHgF at 1.6 Å (the cut goes through a plane of F₂, and leaves it partly filled, with F)", "on_the_relaxed_bare_face": "each element's outermost atom lies at a depth of 0.0 Å for F, 1.2 Å for Hg and 1.2 Å for Rb", "hse06_gap_eV": 2.22, "r2scan_rvv10_gap_without_spin_orbit_coupling_eV": 1.08, "spin_orbit_coupling_included": true, "bare_ionisation_energy_eV": 7.3, "bare_electron_affinity_eV": 5.08}, "film": {"formula": "ZrW2", "space_group": "Fd-3m", "lattice_lengths_A": [7.607, 7.607, 7.607], "face": "(110)", "cells_in_the_ending": 1, "outer_planes_before_relaxing": "Zr₂W₂, W₂ at 1.3 Å, Zr₂W₂ at 2.7 Å", "on_the_relaxed_bare_face": "each element's outermost atom lies at a depth of 0.0 Å for W and 0.0 Å for Zr", "note": "The lattice lengths are the unstrained crystal's, and the bare levels the strained film's.", "bare_work_function_eV": 3.93}, "fit": "2 cells of ZrW₂(110) on 3 of RbHgF₃(110), with [001] along [1-11], in 87.0 Å² and 165 atoms; the film is strained by +3.1% and +3.1% in the plane and −2.1% along its normal", "values": {"electron_barrier_eV": -0.05, "hole_barrier_eV": 2.28, "work_of_separation_J_per_m2": 3.74, "shortest_distance_across_A": 2.16, "interface_dipole_eV": -1.09}, "standard_errors": {"electron_barrier_eV": 0.2, "hole_barrier_eV": 0.2, "interface_dipole_eV": 0.2}, "definitions": {"electron_barrier_eV": "The substrate's conduction edge less the Fermi level.", "hole_barrier_eV": "The Fermi level less the substrate's valence edge.", "work_of_separation_J_per_m2": "The energy to part the interface into two relaxed slabs, with the film still strained.", "shortest_distance_across_A": "The shortest distance between an atom of the substrate and one of the film.", "interface_dipole_eV": "How far joining raises the film's levels against the substrate's, from where a common vacuum level puts them.", "standard_errors": "Rough allowances for tied endings, a field in a slab, charge in r²SCAN's bands or a semimetal's gap on the k-mesh. They aren't statistical, and leave out the method's own error."}, "search": ["the learned potential PET-MAD, with D3's dispersion, relaxed 32 placings of 3 pairs of endings, and has a work of separation of 3.65 J/m² for this one", "RbHgF₃ ends, before relaxing and in one cell of its face, in F, RbHgF at 1.6 Å (the cut goes through a plane of F₂, and leaves it partly filled, with F)", "ZrW₂ ends, before relaxing and in one cell of its face, in Zr₂W₂, W₂ at 1.3 Å, Zr₂W₂ at 2.7 Å"], "other_endings": ["in the same DFT with ZrW₂ ending in W, Zr₂W₂ at 1.3 Å, W₂ at 2.7 Å (the cut goes through a plane of W₂, and leaves it partly filled, with W), which ranks 0.58 J/m² behind: electron barrier 0.08 eV, hole barrier 2.14 eV, dipole −1.06 eV and work of separation 3.16 J/m², with a bare work function of 4.09 eV for ZrW₂ and W–F nearest across (its joined cell's furthest atom, of F, moved 4.01 Å; less sure, for charge in r²SCAN's own bands, a rearranged joined cell and the start of a reaction or of mixing)", "in the same DFT with ZrW₂ ending in W₂, Zr₂W₂ at 1.3 Å, W₂ at 2.7 Å, which ranks 0.73 J/m² behind: electron barrier 0.19 eV, hole barrier 2.04 eV, dipole −1.52 eV and work of separation 3.03 J/m², with a bare work function of 3.74 eV for ZrW₂ and W–F nearest across (its joined cell's furthest atom, of F, moved 2.34 Å; less sure, for charge in r²SCAN's own bands, a rearranged joined cell and the start of a reaction or of mixing)"], "bonding": "shortest distance across 2.16 Å (Zr–F, the film's atom first); contacts within 1.17 times their covalent radii and 0.7 Å of both atoms' shortest: Zr–F 9.2 per nm² at 2.16–2.35 Å, W–F 4.6 per nm² at 2.19–2.29 Å, W–Hg 4.6 per nm² at 2.84–3.05 Å", "structure": {"cell_A": [[4.53, 6.406, 0.0], [-9.059, 6.406, 0.0], [0.0, 0.0, 48.0]], "symbols": "F Rb Hg F F F Rb Hg F F F Rb Hg F F F Rb Hg F F F Rb Hg F F F Rb Hg F F F Rb Hg F F F Rb Hg F F F Rb Hg F F F Rb Hg F F F Rb Hg F F F Rb Hg F F F Rb Hg F F F Rb Hg F F F Rb Hg F F F Rb Hg F F F Rb Hg F F F Rb Hg F F F Rb Hg F F F Rb Hg F F F Rb Hg F F W W Zr Zr W W W W Zr Zr W W W W Zr Zr W W W W Zr Zr W W W W Zr Zr W W W W Zr Zr W W W W Zr Zr W W W W Zr Zr W W W W Zr Zr W W W W Zr Zr W W", "substrate_atoms": 105, "positions_from_the_learned_potential_A": [[-2.27, 11.1, 6.73], [-4.53, 5.85, 7.99], [-2.26, 9.37, 7.86], [-4.53, 9.27, 8.37], [-2.26, 7.43, 8.76], [-2.28, 10.94, 9.73], [-4.54, 9.68, 11.16], [-2.26, 6.44, 10.91], [-4.53, 6.58, 11.03], [-2.26, 11.21, 12.56], [-2.26, 8.01, 12.56], [-4.53, 6.41, 14.16], [-2.26, 9.61, 14.16], [-4.53, 9.61, 14.16], [-2.26, 8.01, 15.76], [-2.26, 11.21, 15.76], [-4.53, 9.61, 17.36], [-2.26, 6.41, 17.36], [-4.53, 6.41, 17.36], [-2.26, 11.21, 18.96], [-2.26, 8.01, 18.96], [-4.53, 6.41, 20.56], [-2.26, 9.61, 20.56], [-4.53, 9.61, 20.56], [-2.26, 8.01, 22.16], [-2.26, 11.21, 22.16], [-4.46, 9.57, 23.49], [-2.25, 6.4, 23.83], [-4.5, 6.33, 23.64], [-2.46, 11.12, 25.42], [-2.53, 7.97, 25.61], [-4.51, 6.05, 26.38], [-1.96, 9.64, 27.23], [-4.55, 7.87, 28.37], [-7.27, 6.37, 28.36], [2.26, 4.7, 6.73], [-4.53, 12.25, 7.99], [-6.79, 9.37, 7.86], [0.0, 2.86, 8.37], [-6.79, 7.43, 8.76], [2.25, 4.53, 9.73], [-0.01, 3.27, 11.16], [-6.79, 6.44, 10.91], [0.0, 0.18, 11.03], [2.26, 4.8, 12.56], [-6.79, 8.01, 12.56], [0.0, 0.0, 14.16], [2.26, 3.2, 14.16], [0.0, 3.2, 14.16], [-6.79, 8.01, 15.76], [2.26, 4.8, 15.76], [0.0, 3.2, 17.36], [-6.79, 6.41, 17.36], [0.0, 0.0, 17.36], [2.26, 4.8, 18.96], [-6.79, 8.01, 18.96], [0.0, 0.0, 20.56], [2.26, 3.2, 20.56], [0.0, 3.2, 20.56], [-6.79, 8.01, 22.16], [2.26, 4.8, 22.16], [-0.05, 3.25, 23.59], [-6.78, 6.4, 23.76], [-4.52, 12.74, 23.55], [2.17, 4.86, 25.49], [-6.79, 7.93, 25.5], [-4.52, 12.73, 26.25], [2.26, 3.19, 27.25], [0.07, 4.96, 28.37], [2.78, 6.44, 28.36], [-2.27, 4.7, 6.73], [0.0, 5.85, 7.99], [-2.26, 2.96, 7.86], [0.0, 9.27, 8.37], [2.27, 7.43, 8.76], [-2.28, 4.53, 9.73], [-4.54, 3.27, 11.16], [2.27, 6.44, 10.91], [0.0, 6.58, 11.03], [-2.26, 4.8, 12.56], [-2.26, 1.6, 12.56], [0.0, 6.41, 14.16], [-2.26, 3.2, 14.16], [0.0, 9.61, 14.16], [-2.26, 1.6, 15.76], [-2.26, 4.8, 15.76], [0.0, 9.61, 17.36], [2.26, 6.41, 17.36], [0.0, 6.41, 17.36], [-2.26, 4.8, 18.96], [-2.26, 1.6, 18.96], [0.0, 6.41, 20.56], [-2.26, 3.2, 20.56], [0.0, 9.61, 20.56], [-2.26, 1.6, 22.16], [-2.26, 4.8, 22.16], [-0.03, 9.59, 23.34], [2.26, 6.42, 23.76], [-0.01, 6.54, 23.64], [-1.92, 4.82, 25.6], [-1.95, 1.65, 25.48], [0.01, 6.78, 26.39], [-2.5, 3.18, 27.23], [-4.48, 3.21, 25.99], [-2.25, 6.41, 28.32], [-4.52, 5.61, 41.27], [-4.52, 10.41, 41.27], [-2.82, 8.01, 40.08], [-6.21, 8.01, 40.08], [-4.52, 3.2, 40.21], [-6.78, 4.81, 40.21], [0.0, 7.19, 38.85], [-4.51, 5.63, 38.85], [-7.35, 6.4, 37.55], [-1.68, 9.62, 37.55], [-4.52, 8.01, 37.51], [-2.25, 6.41, 37.51], [-4.52, 5.61, 36.19], [0.01, 7.21, 36.19], [-2.82, 8.01, 34.87], [-1.68, 4.82, 34.88], [-4.52, 3.21, 34.87], [-6.78, 4.81, 34.87], [0.02, 7.22, 33.56], [-4.52, 5.6, 33.56], [-2.82, 3.22, 32.26], [-1.69, 9.6, 32.26], [-4.52, 8.0, 32.2], [-2.25, 6.41, 32.18], [-4.57, 5.52, 30.96], [0.07, 7.3, 30.96], [-2.84, 8.01, 29.68], [-1.66, 4.81, 29.68], [-4.51, 3.21, 29.68], [-2.23, 11.14, 29.72], [0.01, 2.41, 41.27], [0.01, 7.21, 41.27], [1.71, 4.8, 40.08], [-1.68, 4.81, 40.08], [-9.05, 6.41, 40.21], [-2.25, 1.6, 40.21], [-4.53, 10.4, 38.85], [0.02, 2.42, 38.85], [-2.83, 3.2, 37.55], [2.85, 6.42, 37.55], [0.01, 4.81, 37.51], [-6.78, 9.61, 37.51], [0.01, 2.41, 36.19], [-4.52, 10.42, 36.19], [1.71, 4.81, 34.87], [-6.21, 8.02, 34.88], [-9.05, 6.41, 34.87], [-2.25, 1.61, 34.87], [-4.52, 10.41, 33.56], [0.01, 2.41, 33.56], [-7.36, 6.4, 32.26], [2.85, 6.42, 32.26], [0.02, 4.82, 32.19], [-6.78, 9.61, 32.21], [-0.03, 2.33, 30.95], [-4.48, 10.49, 30.95], [1.75, 4.85, 29.73], [-6.24, 7.96, 29.73], [-9.05, 6.41, 29.8], [-2.27, 1.69, 29.72]], "relaxed_positions_A": [[-2.27, 11.1, 6.73], [-4.53, 5.85, 7.99], [-2.26, 9.37, 7.86], [-4.53, 9.27, 8.37], [-2.26, 7.43, 8.76], [-2.28, 10.94, 9.73], [-4.54, 9.68, 11.16], [-2.26, 6.44, 10.91], [-4.53, 6.58, 11.03], [-2.26, 11.21, 12.56], [-2.26, 8.01, 12.56], [-4.53, 6.41, 14.16], [-2.26, 9.61, 14.16], [-4.53, 9.61, 14.16], [-2.26, 8.01, 15.76], [-2.26, 11.21, 15.76], [-4.53, 9.61, 17.36], [-2.26, 6.41, 17.36], [-4.53, 6.41, 17.36], [-2.26, 11.21, 18.96], [-2.26, 8.01, 18.96], [-4.53, 6.41, 20.56], [-2.26, 9.61, 20.56], [-4.53, 9.61, 20.56], [-2.26, 8.01, 22.16], [-2.26, 11.21, 22.16], [-4.47, 9.58, 23.56], [-2.26, 6.4, 23.84], [-4.5, 6.33, 23.58], [-2.48, 11.13, 25.42], [-2.52, 8.02, 25.57], [-4.49, 6.06, 26.35], [-1.91, 9.66, 27.26], [-4.54, 7.87, 28.33], [-7.27, 6.39, 28.31], [2.26, 4.7, 6.73], [-4.53, 12.25, 7.99], [-6.79, 9.37, 7.86], [0.0, 2.86, 8.37], [-6.79, 7.43, 8.76], [2.25, 4.53, 9.73], [-0.01, 3.27, 11.16], [-6.79, 6.44, 10.91], [0.0, 0.18, 11.03], [2.26, 4.8, 12.56], [-6.79, 8.01, 12.56], [0.0, 0.0, 14.16], [2.26, 3.2, 14.16], [0.0, 3.2, 14.16], [-6.79, 8.01, 15.76], [2.26, 4.8, 15.76], [0.0, 3.2, 17.36], [-6.79, 6.41, 17.36], [0.0, 0.0, 17.36], [2.26, 4.8, 18.96], [-6.79, 8.01, 18.96], [0.0, 0.0, 20.56], [2.26, 3.2, 20.56], [0.0, 3.2, 20.56], [-6.79, 8.01, 22.16], [2.26, 4.8, 22.16], [-0.04, 3.25, 23.6], [-6.78, 6.39, 23.77], [-4.53, 12.74, 23.5], [2.17, 4.83, 25.41], [-6.77, 7.97, 25.42], [-4.53, 12.74, 26.22], [2.25, 3.19, 27.25], [0.04, 4.96, 28.33], [2.77, 6.43, 28.32], [-2.27, 4.7, 6.73], [0.0, 5.85, 7.99], [-2.26, 2.96, 7.86], [0.0, 9.27, 8.37], [2.27, 7.43, 8.76], [-2.28, 4.53, 9.73], [-4.54, 3.27, 11.16], [2.27, 6.44, 10.91], [0.0, 6.58, 11.03], [-2.26, 4.8, 12.56], [-2.26, 1.6, 12.56], [0.0, 6.41, 14.16], [-2.26, 3.2, 14.16], [0.0, 9.61, 14.16], [-2.26, 1.6, 15.76], [-2.26, 4.8, 15.76], [0.0, 9.61, 17.36], [2.26, 6.41, 17.36], [0.0, 6.41, 17.36], [-2.26, 4.8, 18.96], [-2.26, 1.6, 18.96], [0.0, 6.41, 20.56], [-2.26, 3.2, 20.56], [0.0, 9.61, 20.56], [-2.26, 1.6, 22.16], [-2.26, 4.8, 22.16], [-0.02, 9.61, 23.34], [2.26, 6.42, 23.77], [-0.02, 6.52, 23.57], [-1.97, 4.79, 25.57], [-1.97, 1.66, 25.43], [-0.0, 6.75, 26.35], [-2.57, 3.14, 27.26], [-4.5, 3.2, 25.94], [-2.25, 6.41, 28.28], [-4.51, 5.61, 41.23], [-4.51, 10.41, 41.23], [-2.81, 8.01, 40.04], [-6.21, 8.01, 40.04], [-4.51, 3.2, 40.17], [-6.77, 4.8, 40.17], [0.01, 7.19, 38.81], [-4.5, 5.62, 38.81], [-7.35, 6.4, 37.51], [-1.68, 9.62, 37.51], [-4.51, 8.01, 37.47], [-2.25, 6.41, 37.47], [-4.52, 5.61, 36.15], [0.01, 7.21, 36.15], [-2.82, 8.01, 34.84], [-1.68, 4.81, 34.84], [-4.51, 3.21, 34.84], [-6.78, 4.81, 34.84], [0.01, 7.22, 33.52], [-4.51, 5.6, 33.52], [-2.82, 3.21, 32.23], [-1.68, 9.61, 32.23], [-4.52, 8.0, 32.18], [-2.25, 6.41, 32.18], [-4.58, 5.49, 30.92], [0.08, 7.33, 30.92], [-2.85, 7.97, 29.69], [-1.65, 4.85, 29.69], [-4.51, 3.21, 29.61], [-2.24, 11.14, 29.67], [0.02, 2.4, 41.23], [0.02, 7.21, 41.23], [1.72, 4.8, 40.04], [-1.68, 4.81, 40.04], [-9.04, 6.4, 40.17], [-2.24, 1.6, 40.17], [-4.52, 10.4, 38.81], [0.03, 2.42, 38.81], [-2.82, 3.2, 37.51], [2.85, 6.41, 37.51], [0.02, 4.81, 37.47], [-6.78, 9.61, 37.47], [0.01, 2.41, 36.15], [-4.52, 10.41, 36.15], [1.71, 4.8, 34.84], [-6.21, 8.02, 34.84], [-9.04, 6.41, 34.84], [-2.25, 1.6, 34.84], [-4.51, 10.41, 33.53], [0.02, 2.41, 33.53], [-7.35, 6.39, 32.25], [2.86, 6.43, 32.25], [0.02, 4.81, 32.18], [-6.78, 9.61, 32.17], [-0.03, 2.33, 30.92], [-4.46, 10.49, 30.92], [1.71, 4.87, 29.71], [-6.2, 7.94, 29.71], [-9.04, 6.41, 29.76], [-2.25, 1.67, 29.67]], "largest_force_eV_per_A": 0.037}, "notes_on_the_results": {"warnings": ["RbHgF₃'s bare levels, and so the dipole, are those of its partly filled plane, and may be far from a real surface's. So may the line-up, where the crystals hardly bond.", "The Fermi level has reached r²SCAN's own conduction band, whose carriers hold it back, so the barriers are less sure. The edges are read just behind the relaxed atoms.", "A negative barrier's size isn't reliable, since the edges were corrected after the charge had settled, and the k-mesh misses the band's extremum. It means that there is little or no barrier, and that the other is about the gap.", "The joined cell has rearranged, moving an atom of F in RbHgF₃ by 2.2 Å, and another search could end elsewhere.", "The crystals have begun to react or mix, and the values include that. These atoms have lost at least half of their shortest bonds to their own crystal, and are bonded to the other: 3 F of RbHgF₃ (from Hg to Zr), 2 F of RbHgF₃ (from Hg to W) and 1 Hg of RbHgF₃ (from F to Zr)."]}, "run_times": ["structure search with the learned potential PET-MAD and D3 (165 atoms): 584 s on 16 vCPUs (Intel Xeon).", "r²SCAN+rVV10 potentials and edges of a bulk crystal in our DFT code (5 atoms): 4 s on 16 vCPUs (AMD EPYC).", "HSE06 band edges of a bulk crystal in our DFT code (5 atoms): 5 s on 16 vCPUs (AMD EPYC).", "r²SCAN+rVV10 relaxation of a slab in our DFT code, 7 runs (60 to 165 atoms): 80 to 1,132 s each on 16 vCPUs (AMD EPYC, Intel Xeon).", "r²SCAN+rVV10 single point of a slab in our DFT code, 3 runs (165 atoms): 223 to 241 s each on 60 vCPUs (AMD EPYC).", "r²SCAN+rVV10 single point of a slab in our DFT code, 4 runs (60 to 105 atoms): 43 to 355 s each on 16 vCPUs (AMD EPYC, Intel Xeon)."]}